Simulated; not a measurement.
{"subject": "Segregation of Pt to the Σ19 (116)[1-10] symmetric tilt boundary of Mo (bcc)", "series": ["Guests at the Σ19 (116)[1-10] symmetric tilt boundary of Mo (bcc), in which the guest changes", "Pt at the grain boundaries of Mo (bcc), in which the boundary changes", "Pt at the Σ19 (116)[1-10] symmetric tilt boundary of bcc metals, in which the host changes"], "method": "Plane-wave PAW r²SCAN, at a cutoff of 570 eV, with no spin–orbit coupling, zero-point energy or entropy. The periodic cell has 108 sites and one guest for every 0.61 nm² of the boundary, 8.2 Å from its images. Its size is fixed, and its second boundary, whose atoms are held, is 14.1 Å away. The learned potential PET-MAD proposed forms at the boundary from 30 starts. r²SCAN relaxed 6 of those forms, mostly the likeliest to be lowest. The perfect crystal, in a cell of 128 sites, was searched likewise. The starts had the guest both on sites and in holes, and an atom that it replaces goes to the perfect crystal. A guest beside a vacancy wasn't tried, and a large one may lie lower there. Relaxations ran to 0.015 eV/Å, looser than the program's default, on 6 k-points with a Gaussian smearing of 0.25 eV. Each energy is a single point on 32 k-points, at a smearing of 0.15 eV, with a search for lower electronic states, extrapolated to no smearing. In those the program solves a few k-points and interpolates to the rest, which isn't its default, and the search's trials take a coarser mesh. The other cells' meshes are about as dense. The other methods are such single points on r²SCAN's lowest structures, scaled to their own volume of Mo: PBEsol (330 eV, lengths × 0.9932) and RPBE (330 eV, lengths × 1.008). Neighbours are an element's atoms up to 1.25 times as far as its nearest. A segregation energy is a form's energy less that of the guest's lowest form in the perfect crystal, so a negative one means that the boundary binds it. Whether the guest would dissolve or precipitate isn't tested.", "known_errors": "In our tests on 14 cases in metals, twice the area moved the lowest segregation energy by 0.04 eV on average (6% of the mean size, and at most 0.20 eV), and the change in the work of separation by 0.05 eV on average (5% of the mean size, and at most 0.39 eV). Harder searches on other potentials found a form over 0.05 eV lower, in the bulk or at the boundary, in none of 40 random cases, and on the faces in 1 of 40.", "lab_check": "This sort missed its lab check, of segregation energies in metals. Differences between guests' enthalpies in one metal were off by 0.43 eV, or 139% of their measured size. The median of three of our higher-energy boundaries stood for a polycrystal. Ours is the lowest site's energy at 0 K, while a measurement is made hot, and averages over many sites.", "clean_boundary": {"method": "r²SCAN", "crystal": "bcc", "sigma": 19, "disorientation_deg": 26.53, "energy_J_m2": 2.155, "excess_volume_A": 0.3, "work_of_separation_J_m2": 4.65, "roomiest_hole_radius_A": 2.23, "roomiest_hole_radius_in_the_bulk_A": 1.76, "repeat_in_coincidence_cells": 1, "found_by": "A search of 2,052 trials on interatomic potentials, ranked by the learned PET-MAD, varied the grains' slide, the boundary's number of atoms and its repeat, at the crystal's composition. r²SCAN relaxed the lowest candidates, and this is the lowest of those that ended soundly, or the simplest that ties with it. Another form lies within 3% of its energy."}, "in_the_perfect_crystal": [{"form": "in place of Mo", "r²SCAN": {"site_without_the_guest": {"neighbours": "14 Mo at a mean 2.91 Å", "Voronoi_volume_A3": 15.6}, "guest_to_neighbours_A": {"Mo": [2.78, 2.78, 2.78, 2.78, 2.78, 2.78, 2.78, 2.79, 3.1, 3.1, 3.1, 3.1, 3.1, 3.1]}, "guest_Voronoi_volume_A3": 16.1, "largest_move_of_the_host_A": 0.06, "guest_Bader_charge_e": -1.36}}], "at_the_boundary": [{"form": "interstitial, 0.5 Å from the plane", "such_places_per_nm2": 6.54, "r²SCAN": {"nearest_site_of_the_clean_cell_A": 1.41, "guest_to_neighbours_A": {"Mo": [2.47, 2.57, 2.57, 2.62, 2.69, 2.71, 2.73]}, "guest_Voronoi_volume_A3": 16.3, "largest_move_of_the_host_A": 1.29, "guest_Bader_charge_e": -1.3, "segregation_energy_eV": -1.62}}, {"form": "in place of Mo, 0.5 Å from the plane (the tightest site)", "such_places_per_nm2": 3.27, "r²SCAN": {"site_without_the_guest": {"neighbours": "11 Mo at a mean 2.75 Å", "Voronoi_volume_A3": 14.7}, "guest_to_neighbours_A": {"Mo": [2.59, 2.66, 2.66, 2.67, 2.67, 2.67, 2.67, 2.79, 2.8, 3.05, 3.05]}, "guest_Voronoi_volume_A3": 14.9, "largest_move_of_the_host_A": 0.17, "guest_Bader_charge_e": -1.51, "segregation_energy_eV": -1.37}}, {"form": "in place of Mo, 0.9 Å from the plane", "such_places_per_nm2": 3.27, "r²SCAN": {"site_without_the_guest": {"neighbours": "11 Mo at a mean 2.79 Å", "Voronoi_volume_A3": 15.7}, "guest_to_neighbours_A": {"Mo": [2.58, 2.66, 2.66, 2.68, 2.68, 2.68, 2.76, 2.79, 2.8, 3.1, 3.1]}, "guest_Voronoi_volume_A3": 15.3, "largest_move_of_the_host_A": 0.19, "guest_Bader_charge_e": -1.48, "segregation_energy_eV": -1.27}}, {"form": "in place of Mo, 1.6 Å from the plane", "such_places_per_nm2": 3.27, "r²SCAN": {"site_without_the_guest": {"neighbours": "11 Mo at a mean 2.92 Å", "Voronoi_volume_A3": 18.3}, "guest_to_neighbours_A": {"Mo": [2.68, 2.76, 2.79, 2.83, 2.84, 2.94, 2.94, 2.96, 3.22, 3.22, 3.32]}, "guest_Voronoi_volume_A3": 18.7, "largest_move_of_the_host_A": 0.1, "guest_Bader_charge_e": -1.22, "segregation_energy_eV": -1.06}}, {"form": "in place of Mo, 1.0 Å from the plane (the roomiest site)", "such_places_per_nm2": 3.27, "r²SCAN": {"site_without_the_guest": {"neighbours": "11 Mo at a mean 2.99 Å", "Voronoi_volume_A3": 19.6}, "guest_off_that_site_A": 0.41, "guest_to_neighbours_A": {"Mo": [2.73, 2.77, 2.78, 2.93, 2.94, 3.0, 3.01, 3.16, 3.16, 3.29]}, "guest_Voronoi_volume_A3": 19.9, "largest_move_of_the_host_A": 0.07, "guest_Bader_charge_e": -1.08, "segregation_energy_eV": -0.94}}, {"form": "interstitial, 0.8 Å from the plane", "such_places_per_nm2": 3.27, "r²SCAN": {"nearest_site_of_the_clean_cell_A": 1.82, "guest_to_neighbours_A": {"Mo": [2.39, 2.54, 2.61, 2.61, 2.66, 2.67, 2.69]}, "guest_Voronoi_volume_A3": 15.6, "largest_move_of_the_host_A": 0.58, "guest_Bader_charge_e": -1.36, "segregation_energy_eV": -0.42}}], "lowest_form": {"segregation_energy_eV": {"r²SCAN": -1.62, "PBEsol": -1.57, "RPBE": -1.54}, "agreement": "The methods agree on the sign. In r²SCAN, PBEsol and RPBE the boundary binds the guest. They span 0.08 eV, or 5% of the largest."}, "cohesion": {"method": "The cell is parted at the weakest cut that was found for the clean boundary (others may be as weak) by 13 Å of vacuum, with a dipole correction, and relaxed. The change in the work of separation is the guest's energy on the faces less that in its lowest form at the boundary (Rice and Wang's measure), so a positive one strengthens it and a negative one embrittles it. This is ideal brittle parting, with no plasticity, and it matters only as far as the guest gathers there. r²SCAN relaxed 4 of the potential's forms on the faces.", "lab_check": "This sort passed its lab check, of the sign of a guest's effect on cohesion in metals. Most of those measurements are loose, and the size of the change is unchecked.", "with_the_guest_in_its_lowest_form_on_or_just_under_either_face": {"form": "in place of Mo, 0.5 Å beneath the outermost plane of a face, though open to the vacuum", "r²SCAN": {"site_without_the_guest": {"neighbours": "5 Mo at a mean 2.67 Å"}, "guest_to_neighbours_A": {"Mo": [2.65, 2.66, 2.66, 2.72, 2.96, 3.09, 3.1, 3.18, 3.18]}, "largest_move_of_the_host_A": 0.1, "guest_Bader_charge_e": -1.15, "change_in_work_function_eV": 0.11, "segregation_energy_eV": -2.05}, "change_in_work_of_separation_eV_per_guest": {"r²SCAN": -0.43, "PBEsol": -0.36, "RPBE": -0.43}, "at_this_coverage": {"r²SCAN": {"J_m2": -0.11, "percent_of_the_clean_work": -2.4}}, "agreement": "The methods agree on the sign. In r²SCAN, PBEsol and RPBE it lowers the work of separation of the boundary. They span 0.07 eV, or 16% of the largest."}, "with_the_guest_left_where_that_cut_finds_it": {"form": "added, 0.4 Å beyond the outermost plane of a face", "r²SCAN": {"guest_to_neighbours_A": {"Mo": [2.62, 2.65, 2.65, 2.69, 2.82, 3.06, 3.06]}, "largest_move_of_the_host_A": 0.12, "guest_Bader_charge_e": -1.15, "change_in_work_function_eV": 0.42, "segregation_energy_eV": -1.85}, "change_in_work_of_separation_eV_per_guest": {"r²SCAN": -0.23, "PBEsol": -0.17, "RPBE": -0.28}, "at_this_coverage": {"r²SCAN": {"J_m2": -0.06, "percent_of_the_clean_work": -1.3}}, "agreement": "The methods agree on the sign. In r²SCAN, PBEsol and RPBE it lowers the work of this parting, which isn't the easiest. They span 0.11 eV, or 39% of the largest."}}, "structure": {"about": "The lowest form at the boundary, relaxed in r²SCAN, in Å, from the guest outwards. The boundary is normal to z.", "cell": [[4.456, 6.867, 0.0], [-4.456, 6.867, 0.0], [0.0, 0.0, 28.196]], "atoms": "Pt 0.00 0.00 0.00; Mo -2.47 0.08 -0.01; Mo 1.00 0.46 -2.32; Mo 1.02 0.49 2.31; Mo 1.00 2.42 0.00; Mo 0.99 -2.06 1.41; Mo 0.96 -2.10 -1.42; Mo -1.29 -2.41 -0.01; Mo -1.31 2.43 -1.66; Mo -1.30 2.46 1.68; Mo 3.26 0.14 0.49; Mo -1.29 -1.66 2.80; Mo -1.32 -1.72 -2.81; Mo -1.31 0.76 -3.76; Mo -1.29 0.82 3.78; Mo -3.60 0.47 2.27; Mo -3.64 0.44 -2.26; Mo 0.92 2.90 -3.26; Mo 0.94 2.96 3.27; Mo 3.14 -1.74 -2.84; Mo 0.89 -4.50 -0.01; Mo 3.17 -1.71 2.84; Mo -1.31 4.42 -0.02; Mo 0.94 -1.33 4.33; Mo 0.92 -1.39 -4.33; Mo -1.29 -4.28 1.71; Mo -1.31 -4.34 -1.66; Mo 3.15 0.77 -3.78; Mo 3.17 0.83 3.78; Mo 0.88 4.75 -1.42; Mo 0.90 4.77 1.41; Mo 0.94 -3.89 3.27; Mo 0.92 -3.95 -3.25; Mo 0.92 1.13 -5.32; Mo 0.94 1.19 5.32; Mo -3.52 -1.35 4.34; Mo -3.54 -1.40 -4.33; Mo -1.31 3.28 -4.79; Mo -1.29 3.34 4.80; Mo -1.29 -0.98 5.82; Mo -1.30 -1.04 -5.82; Mo -1.29 -3.50 4.79; Mo -1.31 -3.57 -4.78; Mo -3.54 1.12 -5.31; Mo -3.52 1.19 5.31; Mo 3.17 -0.98 5.83; Mo 3.15 -1.05 -5.83; Mo -1.31 1.47 -6.81; Mo -1.29 1.55 6.82; Mo 0.94 -3.14 6.33; Mo 0.92 -3.22 -6.32; Mo 0.92 3.65 -6.32; Mo 0.94 3.73 6.34; Mo 0.92 -0.68 -7.35; Mo 0.94 -0.60 7.37; Mo 3.15 1.48 -6.82; Mo 3.17 1.55 6.82; Mo -3.53 -0.68 -7.35; Mo -3.52 -0.60 7.37; Mo -1.29 -2.77 7.85; Mo -1.30 -2.85 -7.85; Mo 0.92 1.84 -8.35; Mo 0.94 1.92 8.35; Mo -1.31 4.01 -7.85; Mo -1.29 4.09 7.85; Mo -1.29 -0.24 8.88; Mo -1.30 -0.32 -8.89; Mo 3.16 -0.24 8.88; Mo 3.15 -0.32 -8.89; Mo 0.93 -2.49 -9.37; Mo 0.94 -2.40 9.40; Mo 0.93 -4.94 8.35; Mo 0.92 -5.03 -8.34; Mo -1.29 2.26 9.82; Mo -1.30 2.19 -9.84; Mo 0.93 4.38 -9.37; Mo 0.93 4.47 9.40; Mo 0.93 0.03 -10.42; Mo 0.93 0.13 10.44; Mo -1.29 -4.60 9.82; Mo -1.30 -4.68 -9.84; Mo -3.53 0.03 -10.42; Mo -3.52 0.13 10.44; Mo -1.29 -2.01 10.91; Mo -1.30 -2.12 -10.91; Mo 0.93 2.53 -11.32; Mo 0.93 2.62 11.32; Mo -1.30 4.75 -10.91; Mo -1.29 4.86 10.91; Mo -1.30 0.47 11.97; Mo -1.30 0.38 -12.00; Mo 0.93 -4.25 11.32; Mo 0.93 -4.34 -11.32; Mo 3.16 0.47 11.97; Mo 3.16 0.38 -12.00; Mo 0.93 -1.72 -12.44; Mo 0.93 -1.58 12.51; Mo -1.30 2.99 12.68; Mo -1.30 2.89 -12.75; Mo -1.30 -3.88 12.68; Mo -1.30 -3.98 -12.75; Mo 0.93 5.15 -12.44; Mo 0.93 5.29 12.51; Mo 0.93 0.69 -13.59; Mo -3.52 0.69 -13.59; Mo -1.30 -1.44 14.08; Mo 0.93 3.25 14.06; Mo 3.16 -1.44 14.08; Mo 0.93 -3.62 14.06"}, "run_times": ["relaxations with the learned potential PET-MAD, which propose the guest's sites, 3 runs (108 to 128 atoms): 66 to 104 s each on 16 vCPUs (AMD EPYC).", "r²SCAN relaxation, 13 runs (108 to 129 atoms): 215 to 1,615 s each on 8 vCPUs (AMD EPYC, Intel Xeon).", "r²SCAN single point, with a search for lower electronic states, in the DFT code, 3 runs (108 to 128 atoms): 343 to 2,640 s each on 16 vCPUs (AMD EPYC, Intel Xeon).", "PBEsol stresses of the perfect crystal, for its lattice, in the DFT code (1 atoms): 5 s on 16 vCPUs (AMD EPYC).", "PBEsol single point, with a search for lower electronic states, in the DFT code, 5 runs (108 to 128 atoms): 23 to 26 s each on one H100.", "RPBE stresses of the perfect crystal, for its lattice, in the DFT code (1 atoms): 4 s on 16 vCPUs (AMD EPYC).", "RPBE single point, with a search for lower electronic states, in the DFT code, 5 runs (108 to 128 atoms): 15 to 33 s each on one H100.", "r²SCAN single point, with a search for lower electronic states, in the DFT code, 2 runs (108 atoms): 48 to 69 s each on one H200.", "r²SCAN single point, with a search for lower electronic states, in the DFT code, 7 runs (108 to 109 atoms): 44 to 80 s each on one H100.", "PBEsol single point, with a search for lower electronic states, in the DFT code, 2 runs (108 to 109 atoms): 697 to 772 s each on 8 vCPUs (AMD EPYC, Intel Xeon).", "RPBE single point, with a search for lower electronic states, in the DFT code, 2 runs (108 to 109 atoms): 578 to 708 s each on 8 vCPUs (AMD EPYC, Intel Xeon).", "r²SCAN relaxation (108 atoms): 16 s on one H200.", "r²SCAN relaxation, 8 runs (107 to 109 atoms): 17 to 34 s each on one H100."]}